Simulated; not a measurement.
{"series": "The cleavage of tetragonal ZrO2", "what_changes": "the plane", "about": "These values are gathered from the members' own records, and the series may have further members that aren't given here. A pair of members is compared in the methods that have both. The methods disagree on it if two put it in opposite orders, each by more than any stated margin, and it's otherwise too close to tell if one is within that margin. Signs are counted likewise. A percentage is null where the mean size is within the margin. Agreement between methods doesn't show that they're right.", "quantities": [{"quantity": "the lowest relaxed work of separation, in J/m²", "methods_and_checks": ["The work of separation is the energy to part the crystal at a cut, per unit area, and so is the sum of the two new faces' energies. The rigid one moves the two sides apart with no atom relaxed, and the traction is its slope with the opening. r²SCAN relaxed a member in VASP 6.6.1 (a patched build), and any other functional is a single point on its structures, strained to its own lattice but for HSE06 and r²SCAN+rVV10. On the cases calculated so far, the main method missed its check against published measurements, most of them taken from abstracts or at second hand: Griffith's toughness was off by 31% (0.18 MPa√m) at the median of 37 measured planes of brittle crystals, and too low in 25, and the order was right in 92% of the pairs whose measurements differ by over 30%. The plane of lowest toughness was one that is seen to cleave most readily in 36 of 47 crystals."], "members": [{"member": "(0 0 1)", "r2SCAN": 2.73, "PBEsol": 2.65, "r2SCAN+rVV10": 3.26, "HSE06": 2.46}, {"member": "(1 0 0)", "note": "The clean slab's relaxation reaches its held middle, whose bonds changed by up to 4.5% and whose forces reach 1.1 eV/Å. So a thicker slab may give a lower work. ", "r2SCAN": 2.85, "PBEsol": 2.65, "r2SCAN+rVV10": 3.36, "HSE06": 2.62}, {"member": "(1 0 1)", "r2SCAN": 2.48, "PBEsol": 2.31, "r2SCAN+rVV10": 2.93, "HSE06": 2.3}], "agreement": {"margin": 0.03, "all methods": {"on_each_member's_sign": {"agree": 3, "disagree": 0}, "on_each_pair's_order": {"agree": 2, "disagree": 0, "too_close_to_tell": 1}}, "PBEsol against r2SCAN": {"on_each_member's_sign": {"agree": 3, "disagree": 0}, "on_each_pair's_order": {"agree": 2, "disagree": 0, "too_close_to_tell": 1}, "mean_difference": -0.15, "mean_absolute_difference_as_percent_of_the_mean_size": 5.6, "mean_absolute_difference_in_changes_between_members_as_percent_of_their_mean_size": 32.4}, "r2SCAN+rVV10 against r2SCAN": {"on_each_member's_sign": {"agree": 3, "disagree": 0}, "on_each_pair's_order": {"agree": 3, "disagree": 0}, "mean_difference": 0.497, "mean_absolute_difference_as_percent_of_the_mean_size": 18.5, "mean_absolute_difference_in_changes_between_members_as_percent_of_their_mean_size": 21.6}, "HSE06 against r2SCAN": {"on_each_member's_sign": {"agree": 3, "disagree": 0}, "on_each_pair's_order": {"agree": 3, "disagree": 0}, "mean_difference": -0.227, "mean_absolute_difference_as_percent_of_the_mean_size": 8.4, "mean_absolute_difference_in_changes_between_members_as_percent_of_their_mean_size": 24.3}}}, {"quantity": "the rigid work of separation, in J/m²", "methods_and_checks": ["The work of separation is the energy to part the crystal at a cut, per unit area, and so is the sum of the two new faces' energies. The rigid one moves the two sides apart with no atom relaxed, and the traction is its slope with the opening. r²SCAN relaxed a member in VASP 6.6.1 (a patched build), and any other functional is a single point on its structures, strained to its own lattice but for HSE06 and r²SCAN+rVV10. On the cases calculated so far, the main method missed its check against published measurements, most of them taken from abstracts or at second hand: Griffith's toughness was off by 31% (0.18 MPa√m) at the median of 37 measured planes of brittle crystals, and too low in 25, and the order was right in 92% of the pairs whose measurements differ by over 30%. The plane of lowest toughness was one that is seen to cleave most readily in 36 of 47 crystals."], "members": [{"member": "(0 0 1)", "r2SCAN": 3.11, "PBEsol": 2.91, "r2SCAN+rVV10": 3.6}, {"member": "(1 0 0)", "note": "The clean slab's relaxation reaches its held middle, whose bonds changed by up to 4.5% and whose forces reach 1.1 eV/Å. So a thicker slab may give a lower work. ", "r2SCAN": 4.62, "PBEsol": 4.39, "r2SCAN+rVV10": 5.08}, {"member": "(1 0 1)", "r2SCAN": 2.77, "PBEsol": 2.6, "r2SCAN+rVV10": 3.22}], "agreement": {"margin": 0.03, "all methods": {"on_each_member's_sign": {"agree": 3, "disagree": 0}, "on_each_pair's_order": {"agree": 3, "disagree": 0}}, "PBEsol against r2SCAN": {"on_each_member's_sign": {"agree": 3, "disagree": 0}, "on_each_pair's_order": {"agree": 3, "disagree": 0}, "mean_difference": -0.2, "mean_absolute_difference_as_percent_of_the_mean_size": 5.7, "mean_absolute_difference_in_changes_between_members_as_percent_of_their_mean_size": 3.2}, "r2SCAN+rVV10 against r2SCAN": {"on_each_member's_sign": {"agree": 3, "disagree": 0}, "on_each_pair's_order": {"agree": 3, "disagree": 0}, "mean_difference": 0.467, "mean_absolute_difference_as_percent_of_the_mean_size": 13.3, "mean_absolute_difference_in_changes_between_members_as_percent_of_their_mean_size": 2.2}}}, {"quantity": "the peak of the rigid traction, in GPa", "methods_and_checks": ["The work of separation is the energy to part the crystal at a cut, per unit area, and so is the sum of the two new faces' energies. The rigid one moves the two sides apart with no atom relaxed, and the traction is its slope with the opening. r²SCAN relaxed a member in VASP 6.6.1 (a patched build), and any other functional is a single point on its structures, strained to its own lattice but for HSE06 and r²SCAN+rVV10. On the cases calculated so far, the main method missed its check against published measurements, most of them taken from abstracts or at second hand: Griffith's toughness was off by 31% (0.18 MPa√m) at the median of 37 measured planes of brittle crystals, and too low in 25, and the order was right in 92% of the pairs whose measurements differ by over 30%. The plane of lowest toughness was one that is seen to cleave most readily in 36 of 47 crystals."], "members": [{"member": "(0 0 1)", "r2SCAN": 24.6, "PBEsol": 24.1, "r2SCAN+rVV10": 26.2}, {"member": "(1 0 0)", "note": "The clean slab's relaxation reaches its held middle, whose bonds changed by up to 4.5% and whose forces reach 1.1 eV/Å. So a thicker slab may give a lower work. ", "r2SCAN": 33.3, "PBEsol": 32.6, "r2SCAN+rVV10": 34.7}, {"member": "(1 0 1)", "r2SCAN": 24.7, "PBEsol": 24.1, "r2SCAN+rVV10": 26.2}], "agreement": {"margin": 0.3, "all methods": {"on_each_member's_sign": {"agree": 3, "disagree": 0}, "on_each_pair's_order": {"agree": 2, "disagree": 0, "too_close_to_tell": 1}}, "PBEsol against r2SCAN": {"on_each_member's_sign": {"agree": 3, "disagree": 0}, "on_each_pair's_order": {"agree": 2, "disagree": 0, "too_close_to_tell": 1}, "mean_difference": -0.6, "mean_absolute_difference_as_percent_of_the_mean_size": 2.2, "mean_absolute_difference_in_changes_between_members_as_percent_of_their_mean_size": 2.3}, "r2SCAN+rVV10 against r2SCAN": {"on_each_member's_sign": {"agree": 3, "disagree": 0}, "on_each_pair's_order": {"agree": 2, "disagree": 0, "too_close_to_tell": 1}, "mean_difference": 1.5, "mean_absolute_difference_as_percent_of_the_mean_size": 5.4, "mean_absolute_difference_in_changes_between_members_as_percent_of_their_mean_size": 2.3}}}, {"quantity": "Griffith's toughness at its least, in MPa√m", "methods_and_checks": ["The work of separation is the energy to part the crystal at a cut, per unit area, and so is the sum of the two new faces' energies. The rigid one moves the two sides apart with no atom relaxed, and the traction is its slope with the opening. r²SCAN relaxed a member in VASP 6.6.1 (a patched build), and any other functional is a single point on its structures, strained to its own lattice but for HSE06 and r²SCAN+rVV10. On the cases calculated so far, the main method missed its check against published measurements, most of them taken from abstracts or at second hand: Griffith's toughness was off by 31% (0.18 MPa√m) at the median of 37 measured planes of brittle crystals, and too low in 25, and the order was right in 92% of the pairs whose measurements differ by over 30%. The plane of lowest toughness was one that is seen to cleave most readily in 36 of 47 crystals."], "members": [{"member": "(0 0 1)", "r2SCAN": 0.68}, {"member": "(1 0 0)", "note": "The clean slab's relaxation reaches its held middle, whose bonds changed by up to 4.5% and whose forces reach 1.1 eV/Å. So a thicker slab may give a lower work. ", "r2SCAN": 0.73}, {"member": "(1 0 1)", "r2SCAN": 0.67}]}]}